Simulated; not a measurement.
{"reaction": "GeCl4 + CH3C(O)OH → GeCl3OC(CH3)(O) + HCl", "what": "Protolysis in the gas: the CH3C(O)O of CH3C(O)OH takes the place of Cl on Ge, and that leaves with its H.", "about": "One reaction of two uncharged molecules in the gas. The first is a precursor for atomic layer or chemical vapour deposition, a fragment of one or the product of its earlier exchanges, and the other a co-reactant, etchant, by-product or radical that it may meet. Such reactions run where doses overlap, and are only analogues of those on a surface. The reaction was listed by rule, so the same pair may react faster in another way, and its molecules may never have been made. Each is taken as a monomer, though some, such as BH3 and many of Al's, dimerise. Formulas show which atoms are joined, and no multiple bonds.", "method": {"program": "PySCF 2.15.1, in Gaussian basis sets with density fitting. Elements beyond Kr have scalar-relativistic core potentials, and lighter ones no relativity.", "search": "The learned potential OrbMol-v2 searched each molecule's shapes, conformers and spins. It sought the path from random guesses with the bonds half made, and by drawing the free molecules together, and followed each saddle down on both sides. Isomers of one complex are taken to interconvert freely.", "structures": "The lowest few forms of each molecule and the lowest path's saddles were relaxed in ωB97X-D3(BJ), in def2-TZVP with def2-SVP on C and H. So were that path's intermediates, and the reactants' complex and the deepest one where the potential binds them by over 34 kJ/mol, in one whole spin. That functional also gave the harmonic vibrations (by finite differences), the dipoles, the Mayer bond orders and the Hirshfeld charges, whose free atoms are spherical, spin-restricted Hartree–Fock ones.", "energies": "Single points on those structures in def2-TZVPD, with no counterpoise correction. ωB97M-V is the main method, and each molecule has the spin that is lowest in it. Open shells are unrestricted, and so is a singlet saddle, pair's complex or molecule with a partly filled d shell, where ωB97X-D3(BJ) finds that lower. Those states were tested for stability only in that functional, from which the others start. The d⁰ molecules of Cr, Ru and Os were tested too, unless a doubt says otherwise, but are taken as open shells only where all four functionals prefer that by 8 kJ/mol or more, since exact exchange favours it. Other singlet molecules are restricted and untested. r²SCAN has no exact exchange, and usually puts barriers too low. Spin–orbit coupling is left out, but for the levels of free O, OH and halogen atoms, which are from separate first-order PBE0 runs in our DFT code.", "CCSD(T)": "On restricted Hartree–Fock orbitals with a frozen core, in def2-TZVPP, plus MP2's change on going to def2-QZVPP. It isn't extrapolated to a complete basis. Transition metals' outer s and p shells, and the d shells of Ga to Br and In to I, are correlated in these valence bases with no counterpoise correction, which overbinds their saddles and complexes (by up to 26 kJ/mol, or 39%, in a few tests in MP2).", "thermal_terms": "Ideal gases at 1 bar, of rigid rotors with unscaled harmonic vibrations, each in one conformer. The entropy of modes under about 100 cm⁻¹ is damped by Grimme's formula. All the methods share these terms.", "rates": "Transition-state theory from the free reactants over each saddle, with Eckart's tunnelling. That is in series with their meeting, as hard spheres 5 Å across, and with the products' parting, by detailed balance with such a meeting (or for a single product, with its falling apart at kT/h). They're forward rates, in the limit of high pressure, with any complex in a steady state. An error of 10 kJ/mol changes one eightfold at 300 °C. The shared entropies' error can be tenfold too, and isn't in the spread."}, "known_errors": ["Against measurements on small molecules, ωB97M-V missed three of our five marks. Its reaction enthalpies are off by 7 kJ/mol on average (8%) in 27 cases with no transition metal, which passed, and by 20 (24%) in 14 with one, which missed. Its 16 rates of abstraction are off threefold on average, which passed. Its 12 other rates are off twentyfold, and their changes between like cases by 106%, which missed. The worst are its only two of transition metals: Ti(NMe2)4 with NH3 is ten million times too slow, for no known reason, and Fe(CO)4 with H2, which changes spin, 20,000 times too fast. Its 20 activation energies are off by 7 kJ/mol (42%), which missed. In that order CCSD(T), which lacks that Ti case, is off by 6%, 16%, elevenfold, eightfold and 21%. Four more cases have no calculated rate. Nearly all the rates are of silanes and germanes, and none is of Mo, W, Ru, Rh or Ir, nor of an exchange between centres, a silylation, an addition to an oxo or a transfer of O.", "In 47 random cases with a rate, most of them small, a separate search from other random starts gave one over ten times higher in 1 (2%), by 300,000 times, and over ten times lower in 2.", "DFT refines only the potential's lowest saddle for a stage, unless that fails. "], "molecules": {"GeCl4": {"spin": "singlet", "reacting_bonds": ["Ge–Cl 2.11 Å, order 1.12"], "charges_e": ["Ge +0.42"], "dipole_D": 0.0, "symmetry_number": 12}, "CH3C(O)OH": {"spin": "singlet", "reacting_bonds": ["H–O 0.97 Å, order 0.95"], "dipole_D": 1.77, "symmetry_number": 1}, "GeCl3OC(CH3)(O)": {"spin": "singlet", "reacting_bonds": ["Ge–O 1.79 Å, order 0.93; summed over that group's 2 donor atoms, 1.04"], "charges_e": ["Ge +0.48"], "dipole_D": 2.49, "symmetry_number": 1}, "HCl": {"spin": "singlet", "reacting_bonds": ["H–Cl 1.28 Å, order 0.99"], "dipole_D": 1.26, "symmetry_number": 1}}, "reaction_enthalpy_at_298_K_kJ_mol": {"ωB97M-V": 27.0, "PW6B95-D3(BJ)": 31.4, "PBE0-D3(BJ)": 34.7, "r²SCAN-D4": 28.2, "CCSD(T)": 22.2, "range": "12.5 kJ/mol, 44% of their mean size", "signs": "agree"}, "of_which_zero_point_kJ_mol": -11.9, "reaction_entropy_at_298_K_J_mol_K": -11.9, "ωB97M-V_reaction_free_energy_at_1_bar_kJ_mol": {"100 °C": 31.9, "200 °C": 33.5, "300 °C": 35.1, "400 °C": 36.6}, "paths": [{"whole_spin": "singlet", "tries": 192, "path": "The lowest found. A lower one may exist.", "stages": [{"saddle_between": "the reactants' complex and the products' complex, by descents in DFT", "imaginary_mode_cm-1": "539i", "enthalpy_over_the_free_reactants_at_298_K_kJ_mol": {"ωB97M-V": 59.1, "PW6B95-D3(BJ)": 62.5, "PBE0-D3(BJ)": 53.2, "r²SCAN-D4": 44.2, "CCSD(T)": 66.6, "range": "22.4 kJ/mol, 39% of their mean size", "signs": "agree"}, "of_which_zero_point_kJ_mol": -10.4, "entropy_at_298_K_J_mol_K": -164.9, "parting": ["Ge–Cl 2.70 Å, order 0.42", "H–O 1.24 Å, order 0.40"], "forming": ["Ge–O 1.84 Å, order 0.77", "H–Cl 1.51 Å, order 0.58"], "charge_on_the_first_reactants_atoms_e": -0.14, "structure_Å": "Cl 0.00 0.00 0.00; Ge 0.77 1.51 -1.33; Cl 2.75 0.82 -1.58; Cl 0.27 3.24 -0.23; Cl 1.53 3.33 -3.17; C -1.19 -0.22 -4.51; H -0.99 -0.38 -5.58; H -1.15 -1.17 -3.96; H -2.19 0.20 -4.36; C -0.18 0.72 -3.93; O -0.38 1.02 -2.68; O 0.76 1.16 -4.61; H 1.25 2.15 -4.06"}]}], "rates": {"°C": [100, 200, 300, 400], "log10_rate_constant_cm3_per_molecule_and_s": {"ωB97M-V": [-23.3, -21.5, -20.3, -19.4], "PW6B95-D3(BJ)": [-23.8, -21.9, -20.6, -19.6], "PBE0-D3(BJ)": [-22.5, -20.8, -19.7, -18.9], "r²SCAN-D4": [-21.2, -19.8, -18.9, -18.2], "CCSD(T)": [-24.4, -22.3, -20.9, -20.0], "range": [3.2, 2.5, 2.0, 1.8]}, "ωB97M-V_log10_chance_per_collision": [-13.8, -12.0, -10.9, -10.0], "ωB97M-V_limited_at_300_°C_by": "a saddle", "ωB97M-V_tunnelling_factor_at_the_highest_saddle": [1.2, 1.1, 1.1, 1.1]}, "run_times": ["search over shapes, conformers and spins, with the learned potential OrbMol-v2, 4 runs (2 to 11 atoms): 10 to 35 s each on 4 vCPUs (AMD EPYC, Intel Xeon).", "ωB97X-D3(BJ) relaxations and vibrations, and single points in four functionals, in PySCF, 2 runs (5 to 11 atoms): 176 to 863 s each on 8 vCPUs (AMD EPYC).", "ωB97X-D3(BJ) relaxations and vibrations, and single points in four functionals, in PySCF, 2 runs (2 to 8 atoms): 8 to 142 s each on 4 vCPUs (AMD EPYC).", "search for a reaction's path, with the learned potential OrbMol-v2, 2 runs (13 atoms): 303 to 411 s each on 16 vCPUs (AMD EPYC, Intel Xeon).", "ωB97X-D3(BJ) saddle search and vibrations, and single points in four functionals, in PySCF (13 atoms): 2,851 s on 16 vCPUs (AMD EPYC).", "CCSD(T) in a triple-zeta basis, and MP2 in that and a quadruple-zeta one, in PySCF (13 atoms): 2,852 s on 32 vCPUs (AMD EPYC).", "CCSD(T) in a triple-zeta basis, and MP2 in that and a quadruple-zeta one, in PySCF, 2 runs (5 to 8 atoms): 94 to 247 s each on 8 vCPUs (AMD EPYC).", "CCSD(T) in a triple-zeta basis, and MP2 in that and a quadruple-zeta one, in PySCF (11 atoms): 2,156 s on 16 vCPUs (AMD EPYC).", "CCSD(T) in a triple-zeta basis, and MP2 in that and a quadruple-zeta one, in PySCF (2 atoms): 4 s on 4 vCPUs (AMD EPYC)."]}